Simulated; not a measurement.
{"material": "Pm-3m SrZrO₃(110) on Pnma Sb₂Se₃(100)", "family": "junctions of semiconductors and insulators", "design": {"substrate": "Sb2Se3", "film": "SrZrO3 Pm-3m", "fit": 1}, "method": "One abrupt interface between two stoichiometric slabs in vacuum, at 0 K, with the film strained to the substrate. Each crystal was relaxed beforehand in r²SCAN+rVV10 in VASP. The learned potential PET-MAD ranked its faces and endings, and with D3 chose the arrangement, and but for a ferromagnet set the film's thinning and inner displacements and each slab's far face, which DFT holds as they are. r²SCAN+rVV10 in our DFT code (PAW, 480 eV, dipole correction) relaxed up to 6 Å on each side of the interface, and the same atoms of each slab alone, for up to three pairs of endings. The values are those of the pair with the highest work of separation less what its two cuts cost in the potential. Band edges are those of the unstrained bulk crystals in HSE06, plus any spin–orbit shift from r²SCAN in VASP, lined up by the atoms' potentials in each slab's middle, and followed to the interface along any field there.", "check_against_measurements": {"summary": "The valence offsets were compared with published measurements on 103 pairs, whatever face was measured, and the conduction offsets on 40, many of them derived from measured gaps. They were 0.91 and 0.93 eV off (root mean square). Half of the valence offsets were within 0.38 eV, but 19 missed by over 1 eV, and the worst by 3.9 eV. Sorted afterwards, those with a face that is said to be made neutral by a partly filled plane, or with a warning of a field, did no better than predicting no change, and those with a gap of over 6 eV were about 1.2 eV off. The work and the dipole are unchecked. About a fifth of the library was added after this comparison: most of its magnets, ordered alloys and semimetals, every crystal of over 24 atoms, and those with Pr, Nd or a noble gas.", "properties": {"valence offset": {"bar": "missed, with a mean error in a change of 0.92 eV, against a bar of 0.35 and 1.76 for predicting no change", "least_change_taken_as_resolved": "0.95 eV"}, "conduction offset": {"bar": "missed, with a mean error in a change of 0.70 eV, against a bar of 0.35 and 1.42 for predicting no change", "least_change_taken_as_resolved": "0.95 eV"}}}, "known_limit": "An outer plane is only partly filled on SrZrO₃(110) (which keeps O of a plane of O₂). Such a face's bare levels may be far from a real surface's, and so may the line-up where the crystals hardly bond. The comparison with measurements didn't count these among its partly filled polar planes.", "warnings": ["Nothing tests whether the two crystals would react, or whether this interface could be grown. Other faces, endings or oxygen contents can give very different values."], "substrate": {"formula": "Sb2Se3", "space_group": "Pnma", "lattice_lengths_A": [11.993, 3.991, 11.636], "face": "(100)", "cells_in_the_ending": 1, "outer_planes_before_relaxing": "Se, SbSe at 0.9 Å, SbSe at 2.0 Å, SbSe at 3.0 Å", "hse06_gap_eV": 1.34, "spin_orbit_coupling_included": true, "bare_ionisation_energy_eV": 5.47, "bare_electron_affinity_eV": 4.13}, "film": {"formula": "SrZrO3", "space_group": "Pm-3m", "lattice_lengths_A": [4.14, 4.14, 4.14], "face": "(110)", "cells_in_the_ending": 1, "outer_planes_before_relaxing": "O, SrZrO at 1.5 Å, O₂ at 2.9 Å", "hse06_gap_eV": 4.85, "spin_orbit_coupling_included": true, "bare_ionisation_energy_eV": 7.23, "bare_electron_affinity_eV": 2.38}, "fit": "2 cells of SrZrO₃(110) on 1 of Sb₂Se₃(100), with [001] along [010], in 46.4 Å² and 110 atoms; the film is strained by −0.6% and −3.6% in the plane and +1.3% along its normal", "values": {"valence_offset_eV": -1.43, "conduction_offset_eV": 2.08, "work_of_separation_J_per_m2": 0.51, "shortest_distance_across_A": 3.01, "interface_dipole_eV": 0.33, "alignment": "straddling (type I), with the lower conduction edge in Sb₂Se₃ and the higher valence edge in Sb₂Se₃"}, "standard_errors": {}, "definitions": {"valence_offset_eV": "The film's valence edge less the substrate's.", "conduction_offset_eV": "The film's conduction edge less the substrate's.", "work_of_separation_J_per_m2": "The energy to part the interface into two relaxed slabs, with the film still strained.", "shortest_distance_across_A": "The shortest distance between an atom of the substrate and one of the film.", "interface_dipole_eV": "How far joining raises the film's levels against the substrate's, from where a common vacuum level puts them."}, "search": ["the learned potential PET-MAD, with D3's dispersion, relaxed 32 placings, and has a work of separation of 0.56 J/m² for this one", "Sb₂Se₃ ends, before relaxing and in one cell of its face, in Se, SbSe at 0.9 Å, SbSe at 2.0 Å, SbSe at 3.0 Å", "SrZrO₃ ends, before relaxing and in one cell of its face, in O, SrZrO at 1.5 Å, O₂ at 2.9 Å"], "other_endings": [], "bonding": "shortest distance across 3.01 Å (Zr–Se, the film's atom first); contacts within 1.17 times their covalent radii and 0.7 Å of both atoms' shortest: Zr–Se 2.2 per nm² at 3.01 Å, Sr–Se 6.5 per nm² at 3.38–3.51 Å", "structure": {"cell_A": [[3.991, 0.0, 0.0], [0.0, 11.636, 0.0], [0.0, 0.0, 57.6]], "symbols": "Se Sb Se Se Sb Sb Se Se Sb Se Se Sb Se Se Sb Sb Se Se Sb Se Se Sb Se Se Sb Sb Se Se Sb Se Se Sb Se Se Sb Sb Se Se Sb Se O Sr Zr O O O Sr Zr O O O Sr Zr O O O Sr Zr O O O Sr Zr O O O Sr Zr O O O Sr Zr O O O Sr Zr O O O Sr Zr O O O Sr Zr O O O Sr Zr O O O Sr Zr O O O Sr Zr O O O Sr Zr O O", "substrate_atoms": 40, "positions_from_the_learned_potential_A": [[0.99, 2.22, 6.63], [2.99, 0.53, 7.51], [2.99, 5.28, 7.45], [1.0, 10.08, 8.63], [0.99, 4.04, 8.7], [2.99, 7.88, 9.61], [2.99, 1.49, 9.88], [0.99, 6.42, 10.72], [0.99, 11.21, 10.96], [2.99, 9.39, 11.78], [1.0, 3.57, 12.74], [2.99, 5.38, 13.52], [2.99, 0.63, 13.73], [1.0, 7.3, 14.62], [1.0, 2.0, 14.9], [2.99, 9.64, 15.62], [2.99, 4.33, 15.9], [1.0, 11.0, 16.79], [1.0, 6.26, 17.0], [2.99, 8.07, 17.78], [1.0, 2.25, 18.73], [2.99, 0.44, 19.51], [2.99, 5.18, 19.73], [1.0, 10.15, 20.62], [1.0, 3.82, 20.9], [2.99, 7.81, 21.62], [2.99, 1.49, 21.9], [1.0, 6.45, 22.79], [1.0, 11.2, 23.0], [2.99, 9.39, 23.78], [0.96, 3.6, 24.73], [2.95, 5.49, 25.54], [2.97, 0.73, 25.76], [0.96, 7.24, 26.63], [0.97, 2.24, 26.94], [2.96, 10.16, 27.39], [2.96, 4.29, 27.9], [0.96, 11.09, 28.87], [0.96, 6.3, 29.06], [2.96, 8.07, 29.62], [2.95, 10.87, 50.97], [0.95, 3.92, 50.08], [2.95, 0.94, 50.08], [0.96, 1.46, 50.41], [2.95, 2.82, 48.79], [2.95, 0.05, 48.31], [0.96, 1.03, 46.95], [2.95, 4.03, 47.16], [0.96, 4.23, 47.13], [2.95, 11.35, 45.62], [2.95, 2.63, 45.62], [0.96, 4.08, 44.14], [2.95, 1.17, 44.14], [0.96, 1.17, 44.14], [2.95, 2.63, 42.66], [2.95, 11.35, 42.66], [0.96, 1.17, 41.17], [2.95, 4.08, 41.17], [0.96, 4.08, 41.17], [2.95, 11.35, 39.69], [2.95, 2.63, 39.69], [0.96, 4.08, 38.21], [2.95, 1.17, 38.21], [0.96, 1.17, 38.21], [2.95, 2.63, 36.73], [2.95, 11.35, 36.73], [0.96, 1.01, 35.47], [2.95, 4.05, 35.2], [0.96, 4.2, 35.28], [2.95, 0.11, 34.1], [2.95, 2.91, 33.52], [0.96, 3.98, 32.28], [2.95, 1.01, 32.34], [0.96, 1.52, 31.97], [2.95, 10.99, 31.36], [2.95, 5.05, 50.97], [0.95, 9.74, 50.08], [2.95, 6.76, 50.08], [0.96, 7.28, 50.41], [2.95, 8.64, 48.79], [2.95, 5.87, 48.31], [0.96, 6.84, 46.95], [2.95, 9.85, 47.16], [0.96, 10.04, 47.13], [2.95, 5.54, 45.62], [2.95, 8.44, 45.62], [0.96, 9.9, 44.14], [2.95, 6.99, 44.14], [0.96, 6.99, 44.14], [2.95, 8.44, 42.66], [2.95, 5.54, 42.66], [0.96, 6.99, 41.17], [2.95, 9.9, 41.17], [0.96, 9.9, 41.17], [2.95, 5.54, 39.69], [2.95, 8.44, 39.69], [0.96, 9.9, 38.21], [2.95, 6.99, 38.21], [0.96, 6.99, 38.21], [2.95, 8.44, 36.73], [2.95, 5.54, 36.73], [0.96, 6.87, 35.41], [2.95, 9.86, 35.14], [0.96, 9.98, 35.38], [2.96, 5.87, 34.08], [2.95, 8.73, 33.47], [0.96, 9.69, 31.91], [2.95, 6.78, 32.31], [0.96, 7.16, 32.16], [2.95, 5.08, 31.32]], "relaxed_positions_A": [[0.99, 2.22, 6.63], [2.99, 0.53, 7.51], [2.99, 5.28, 7.45], [1.0, 10.08, 8.63], [0.99, 4.04, 8.7], [2.99, 7.88, 9.61], [2.99, 1.49, 9.88], [0.99, 6.42, 10.72], [0.99, 11.21, 10.96], [2.99, 9.39, 11.78], [1.0, 3.57, 12.74], [2.99, 5.38, 13.52], [2.99, 0.63, 13.73], [1.0, 7.3, 14.62], [1.0, 2.0, 14.9], [2.99, 9.64, 15.62], [2.99, 4.33, 15.9], [1.0, 11.0, 16.79], [1.0, 6.26, 17.0], [2.99, 8.07, 17.78], [1.0, 2.25, 18.73], [2.99, 0.44, 19.51], [2.99, 5.18, 19.73], [1.0, 10.15, 20.62], [1.0, 3.82, 20.9], [2.99, 7.81, 21.62], [2.99, 1.49, 21.9], [1.0, 6.45, 22.79], [1.0, 11.2, 23.0], [2.99, 9.39, 23.78], [0.97, 3.57, 24.67], [2.96, 5.48, 25.51], [2.97, 0.68, 25.74], [0.97, 7.21, 26.61], [0.97, 2.21, 26.87], [2.96, 10.1, 27.45], [2.96, 4.28, 27.83], [0.97, 11.08, 28.9], [0.97, 6.29, 29.07], [2.96, 8.08, 29.61], [2.96, 10.87, 50.98], [0.96, 3.93, 50.09], [2.96, 0.94, 50.09], [0.96, 1.47, 50.43], [2.96, 2.83, 48.8], [2.96, 0.06, 48.32], [0.96, 1.03, 46.96], [2.96, 4.04, 47.17], [0.96, 4.23, 47.14], [2.96, 11.36, 45.64], [2.96, 2.63, 45.64], [0.96, 4.09, 44.15], [2.96, 1.18, 44.15], [0.96, 1.18, 44.15], [2.96, 2.63, 42.67], [2.96, 11.36, 42.67], [0.96, 1.18, 41.19], [2.96, 4.09, 41.19], [0.96, 4.09, 41.19], [2.96, 11.36, 39.7], [2.96, 2.63, 39.7], [0.96, 4.09, 38.22], [2.96, 1.18, 38.22], [0.96, 1.18, 38.22], [2.96, 2.63, 36.74], [2.96, 11.36, 36.74], [0.96, 1.01, 35.47], [2.96, 4.05, 35.22], [0.96, 4.21, 35.25], [2.96, 0.09, 34.08], [2.96, 2.89, 33.54], [0.96, 3.99, 32.33], [2.96, 1.02, 32.33], [0.96, 1.54, 31.97], [2.96, 10.99, 31.37], [2.96, 5.05, 50.98], [0.96, 9.75, 50.09], [2.96, 6.76, 50.09], [0.96, 7.28, 50.43], [2.96, 8.65, 48.8], [2.96, 5.88, 48.32], [0.96, 6.85, 46.96], [2.96, 9.85, 47.17], [0.96, 10.05, 47.14], [2.96, 5.54, 45.64], [2.96, 8.45, 45.64], [0.96, 9.9, 44.15], [2.96, 6.99, 44.15], [0.96, 6.99, 44.15], [2.96, 8.45, 42.67], [2.96, 5.54, 42.67], [0.96, 6.99, 41.19], [2.96, 9.9, 41.19], [0.96, 9.9, 41.19], [2.96, 5.54, 39.7], [2.96, 8.45, 39.7], [0.96, 9.9, 38.22], [2.96, 6.99, 38.22], [0.96, 6.99, 38.22], [2.96, 8.45, 36.74], [2.96, 5.54, 36.74], [0.96, 6.88, 35.43], [2.96, 9.87, 35.17], [0.96, 9.98, 35.37], [2.96, 5.87, 34.08], [2.96, 8.72, 33.49], [0.96, 9.71, 31.99], [2.96, 6.8, 32.33], [0.96, 7.18, 32.11], [2.96, 5.11, 31.32]], "largest_force_eV_per_A": 0.026}, "notes_on_the_results": {"warnings": ["In the slab of SrZrO₃, the elements' potentials have shifted from the bulk's by amounts that differ by 0.31 eV, and their mean places its edges."]}, "run_times": ["structure search with the learned potential PET-MAD and D3 (110 atoms): 321 s on 16 vCPUs (AMD EPYC).", "r²SCAN+rVV10 potentials and edges of a bulk crystal in our DFT code, 2 runs (5 to 20 atoms): 4 to 27 s each on 16 vCPUs (AMD EPYC).", "HSE06 band edges of a bulk crystal in our DFT code, 2 runs (5 to 20 atoms): 7 to 43 s each on 16 vCPUs (AMD EPYC).", "r²SCAN+rVV10 relaxation of a slab in our DFT code, 3 runs (40 to 110 atoms): 58 to 464 s each on 16 vCPUs (AMD EPYC, Intel Xeon).", "r²SCAN+rVV10 single point of a slab in our DFT code, 3 runs (40 to 110 atoms): 50 to 506 s each on 16 vCPUs (Intel Xeon)."]}